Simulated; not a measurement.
{"series": "Selective deposition: RuCp₂ [bis(cyclopentadienyl)ruthenium] on a layer of Hacac [acetylacetone (enol)] on each surface", "what_changes": "the surface", "about": "These values are gathered from the members' own records, and the series may have further members that aren't given here. A pair of members is compared in the methods that have both. The methods disagree on it if two put it in opposite orders, each by more than any stated margin, and it's otherwise too close to tell if one is within that margin. Signs are counted likewise. A percentage is null where the mean size is within the margin. Agreement between methods doesn't show that they're right.", "quantities": [{"quantity": "the whole precursor's adsorption energy on the full layer, in eV", "methods_and_checks": ["Plane-wave PAW DFT on slabs in the DFT code. Learned potentials proposed the structures, r²SCAN+rVV10 converged them, and any other method is a single point on those. Energies have no zero-point terms. Each member has the fastest of its searched reactions, by transition-state theory at 250 °C and 10 Pa, so the sort can change along the series. A product can fall back until its by-product leaves, or until a further step uses it up, which is assumed to take a second. An H atom that splits off an arriving molecule on a metal is assumed not to return. The layer is one packing in a small periodic cell, on an ideal slab, and a missing molecule repeats in every cell. A real layer has a range of gaps, and boundaries and dirt, and can spread aside to make room. A co-reactant can also change it, as by hydrolysing a silane's remaining ligands. So these numbers don't say whether a real film grows. No barrier in a layer has been checked against a measurement. Forty cases on layers were searched again, from another seed and with twice the effort. In r²SCAN+rVV10, 76 bound states moved by 0.06 eV on average (5% of the binding), and three were lower by 0.2 to 0.9 eV. 126 reactions' tops moved by 0.15 eV (13% of their mean distance from the gas's level): 12 were lower by 0.2 to 1.3 eV, and 14 higher by 0.2 to 1.0. So the fastest rate at 250 °C moved over a hundredfold on 17 of 75 faces. Both searches share their potentials and their rules for sites, and can miss the same path. These are calculated steps on ideal slabs, and no forecast of whether or where a film grows, even where the methods agree. A rule that we built on such steps called 22 of 50 published cases of selective deposition rightly (44%), where always saying “no selectivity” gets 25."], "members": [{"member": "amorphous Si₃N₄ with 4.3 NH₂ and 4.3 NH per nm²", "r²SCAN+rVV10": -0.64, "rev-vdW-DF2": -0.55, "optB88-vdW": -0.78, "HSE06-D3(BJ)": -0.62, "ωB97M-V": -0.72}, {"member": "bare Cu(111)", "r²SCAN+rVV10": -0.59, "rev-vdW-DF2": -0.37, "optB88-vdW": -0.66}, {"member": "bare Ru(0001)", "r²SCAN+rVV10": -0.82, "rev-vdW-DF2": -0.71, "optB88-vdW": -0.94}, {"member": "bare TiN(100)", "r²SCAN+rVV10": -0.58, "rev-vdW-DF2": -0.51, "optB88-vdW": -0.72}], "agreement": {"margin": 0.1, "all methods": {"on_each_member's_sign": {"agree": 4, "disagree": 0}, "on_each_pair's_order": {"agree": 3, "disagree": 0, "too_close_to_tell": 3}}, "rev-vdW-DF2 against r²SCAN+rVV10": {"on_each_member's_sign": {"agree": 4, "disagree": 0}, "on_each_pair's_order": {"agree": 3, "disagree": 0, "too_close_to_tell": 3}, "mean_difference": 0.122, "mean_absolute_difference_as_percent_of_the_mean_size": 18.6, "mean_absolute_difference_in_changes_between_members_as_percent_of_their_mean_size": 61.0}, "optB88-vdW against r²SCAN+rVV10": {"on_each_member's_sign": {"agree": 4, "disagree": 0}, "on_each_pair's_order": {"agree": 3, "disagree": 0, "too_close_to_tell": 3}, "mean_difference": -0.118, "mean_absolute_difference_as_percent_of_the_mean_size": 17.9, "mean_absolute_difference_in_changes_between_members_as_percent_of_their_mean_size": 29.9}}}, {"quantity": "the energy of the fastest reaction's top on the full layer, from the reactants, in eV", "methods_and_checks": ["Plane-wave PAW DFT on slabs in the DFT code. Learned potentials proposed the structures, r²SCAN+rVV10 converged them, and any other method is a single point on those. Energies have no zero-point terms. Each member has the fastest of its searched reactions, by transition-state theory at 250 °C and 10 Pa, so the sort can change along the series. A product can fall back until its by-product leaves, or until a further step uses it up, which is assumed to take a second. An H atom that splits off an arriving molecule on a metal is assumed not to return. The layer is one packing in a small periodic cell, on an ideal slab, and a missing molecule repeats in every cell. A real layer has a range of gaps, and boundaries and dirt, and can spread aside to make room. A co-reactant can also change it, as by hydrolysing a silane's remaining ligands. So these numbers don't say whether a real film grows. No barrier in a layer has been checked against a measurement. Forty cases on layers were searched again, from another seed and with twice the effort. In r²SCAN+rVV10, 76 bound states moved by 0.06 eV on average (5% of the binding), and three were lower by 0.2 to 0.9 eV. 126 reactions' tops moved by 0.15 eV (13% of their mean distance from the gas's level): 12 were lower by 0.2 to 1.3 eV, and 14 higher by 0.2 to 1.0. So the fastest rate at 250 °C moved over a hundredfold on 17 of 75 faces. Both searches share their potentials and their rules for sites, and can miss the same path. These are calculated steps on ideal slabs, and no forecast of whether or where a film grows, even where the methods agree. A rule that we built on such steps called 22 of 50 published cases of selective deposition rightly (44%), where always saying “no selectivity” gets 25."], "members": [{"member": "amorphous Si₃N₄ with 4.3 NH₂ and 4.3 NH per nm²", "note": "N–H* + RuCp₂ → N–Ru(C₅H₅)* + CpH. Its top is a constrained structure, and no saddle.", "r²SCAN+rVV10": 5.62, "rev-vdW-DF2": 5.76, "optB88-vdW": 5.49, "HSE06-D3(BJ)": 5.92, "ωB97M-V": 5.85}, {"member": "bare Cu(111)", "note": "RuCp₂ → C₁₀H₉Ru* + H*, by C–H scission. Somewhere on its path inhibitors have moved across the face, with no barrier calculated for that.", "r²SCAN+rVV10": 0.89, "rev-vdW-DF2": 1.22, "optB88-vdW": 1.02}, {"member": "bare Ru(0001)", "note": "RuCp₂ → C₁₀H₉Ru* + H*, by C–H scission. Somewhere on its path inhibitors have moved across the face, with no barrier calculated for that.", "r²SCAN+rVV10": 0.65, "rev-vdW-DF2": 0.78, "optB88-vdW": 0.57}, {"member": "bare TiN(100)", "note": "RuCp₂ → C₁₀H₉Ru* + H*, by C–H scission, with the H going to the face's N. Its top is a constrained structure, and no saddle.", "r²SCAN+rVV10": 4.93, "rev-vdW-DF2": 5.21, "optB88-vdW": 5.05}], "agreement": {"margin": 0.1, "all methods": {"on_each_member's_sign": {"agree": 4, "disagree": 0}, "on_each_pair's_order": {"agree": 6, "disagree": 0}}, "rev-vdW-DF2 against r²SCAN+rVV10": {"on_each_member's_sign": {"agree": 4, "disagree": 0}, "on_each_pair's_order": {"agree": 6, "disagree": 0}, "mean_difference": 0.22, "mean_absolute_difference_as_percent_of_the_mean_size": 7.3, "mean_absolute_difference_in_changes_between_members_as_percent_of_their_mean_size": 3.9}, "optB88-vdW against r²SCAN+rVV10": {"on_each_member's_sign": {"agree": 4, "disagree": 0}, "on_each_pair's_order": {"agree": 6, "disagree": 0}, "mean_difference": 0.01, "mean_absolute_difference_as_percent_of_the_mean_size": 3.8, "mean_absolute_difference_in_changes_between_members_as_percent_of_their_mean_size": 5.2}}}, {"quantity": "the whole precursor's adsorption energy on the layer with one molecule missing, in eV", "methods_and_checks": ["Plane-wave PAW DFT on slabs in the DFT code. Learned potentials proposed the structures, r²SCAN+rVV10 converged them, and any other method is a single point on those. Energies have no zero-point terms. Each member has the fastest of its searched reactions, by transition-state theory at 250 °C and 10 Pa, so the sort can change along the series. A product can fall back until its by-product leaves, or until a further step uses it up, which is assumed to take a second. An H atom that splits off an arriving molecule on a metal is assumed not to return. The layer is one packing in a small periodic cell, on an ideal slab, and a missing molecule repeats in every cell. A real layer has a range of gaps, and boundaries and dirt, and can spread aside to make room. A co-reactant can also change it, as by hydrolysing a silane's remaining ligands. So these numbers don't say whether a real film grows. No barrier in a layer has been checked against a measurement. Forty cases on layers were searched again, from another seed and with twice the effort. In r²SCAN+rVV10, 76 bound states moved by 0.06 eV on average (5% of the binding), and three were lower by 0.2 to 0.9 eV. 126 reactions' tops moved by 0.15 eV (13% of their mean distance from the gas's level): 12 were lower by 0.2 to 1.3 eV, and 14 higher by 0.2 to 1.0. So the fastest rate at 250 °C moved over a hundredfold on 17 of 75 faces. Both searches share their potentials and their rules for sites, and can miss the same path. These are calculated steps on ideal slabs, and no forecast of whether or where a film grows, even where the methods agree. A rule that we built on such steps called 22 of 50 published cases of selective deposition rightly (44%), where always saying “no selectivity” gets 25."], "members": [{"member": "amorphous Si₃N₄ with 4.3 NH₂ and 4.3 NH per nm²", "r²SCAN+rVV10": -0.74, "rev-vdW-DF2": -0.65, "optB88-vdW": -0.9, "HSE06-D3(BJ)": -0.73, "ωB97M-V": -0.81}, {"member": "bare Cu(111)", "r²SCAN+rVV10": -1.02, "rev-vdW-DF2": -0.84, "optB88-vdW": -1.12}, {"member": "bare Ru(0001)", "r²SCAN+rVV10": -0.87, "rev-vdW-DF2": -0.66, "optB88-vdW": -0.87}, {"member": "bare TiN(100)", "r²SCAN+rVV10": -0.56, "rev-vdW-DF2": -0.48, "optB88-vdW": -0.68}], "agreement": {"margin": 0.1, "all methods": {"on_each_member's_sign": {"agree": 4, "disagree": 0}, "on_each_pair's_order": {"agree": 5, "disagree": 0, "too_close_to_tell": 1}}, "rev-vdW-DF2 against r²SCAN+rVV10": {"on_each_member's_sign": {"agree": 4, "disagree": 0}, "on_each_pair's_order": {"agree": 5, "disagree": 0, "too_close_to_tell": 1}, "mean_difference": 0.14, "mean_absolute_difference_as_percent_of_the_mean_size": 17.6, "mean_absolute_difference_in_changes_between_members_as_percent_of_their_mean_size": 31.8}, "optB88-vdW against r²SCAN+rVV10": {"on_each_member's_sign": {"agree": 4, "disagree": 0}, "on_each_pair's_order": {"agree": 5, "disagree": 0, "too_close_to_tell": 1}, "mean_difference": -0.095, "mean_absolute_difference_as_percent_of_the_mean_size": 11.9, "mean_absolute_difference_in_changes_between_members_as_percent_of_their_mean_size": 33.1}}}, {"quantity": "the energy of the fastest reaction's top on the layer with one molecule missing, from the reactants, in eV", "methods_and_checks": ["Plane-wave PAW DFT on slabs in the DFT code. Learned potentials proposed the structures, r²SCAN+rVV10 converged them, and any other method is a single point on those. Energies have no zero-point terms. Each member has the fastest of its searched reactions, by transition-state theory at 250 °C and 10 Pa, so the sort can change along the series. A product can fall back until its by-product leaves, or until a further step uses it up, which is assumed to take a second. An H atom that splits off an arriving molecule on a metal is assumed not to return. The layer is one packing in a small periodic cell, on an ideal slab, and a missing molecule repeats in every cell. A real layer has a range of gaps, and boundaries and dirt, and can spread aside to make room. A co-reactant can also change it, as by hydrolysing a silane's remaining ligands. So these numbers don't say whether a real film grows. No barrier in a layer has been checked against a measurement. Forty cases on layers were searched again, from another seed and with twice the effort. In r²SCAN+rVV10, 76 bound states moved by 0.06 eV on average (5% of the binding), and three were lower by 0.2 to 0.9 eV. 126 reactions' tops moved by 0.15 eV (13% of their mean distance from the gas's level): 12 were lower by 0.2 to 1.3 eV, and 14 higher by 0.2 to 1.0. So the fastest rate at 250 °C moved over a hundredfold on 17 of 75 faces. Both searches share their potentials and their rules for sites, and can miss the same path. These are calculated steps on ideal slabs, and no forecast of whether or where a film grows, even where the methods agree. A rule that we built on such steps called 22 of 50 published cases of selective deposition rightly (44%), where always saying “no selectivity” gets 25."], "members": [{"member": "amorphous Si₃N₄ with 4.3 NH₂ and 4.3 NH per nm²", "note": "N–H* + RuCp₂ → N–Ru(C₅H₅)* + CpH.", "r²SCAN+rVV10": 2.95, "rev-vdW-DF2": 2.95, "optB88-vdW": 2.55, "HSE06-D3(BJ)": 3.34, "ωB97M-V": 3.22}, {"member": "bare Cu(111)", "note": "RuCp₂ → C₁₀H₉Ru* + H*, by C–H scission. Somewhere on its path inhibitors have moved across the face, with no barrier calculated for that.", "r²SCAN+rVV10": 0.33, "rev-vdW-DF2": 0.64, "optB88-vdW": 0.47}, {"member": "bare Ru(0001)", "note": "RuCp₂ → C₁₀H₉Ru* + H*, by C–H scission.", "r²SCAN+rVV10": -0.48, "rev-vdW-DF2": -0.2, "optB88-vdW": -0.31}, {"member": "bare TiN(100)", "note": "RuCp₂ → C₁₀H₉Ru* + H*, by C–H scission, with the H going to the face's N.", "r²SCAN+rVV10": 1.73, "rev-vdW-DF2": 2.05, "optB88-vdW": 1.82}], "agreement": {"margin": 0.1, "all methods": {"on_each_member's_sign": {"agree": 4, "disagree": 0}, "on_each_pair's_order": {"agree": 6, "disagree": 0}}, "rev-vdW-DF2 against r²SCAN+rVV10": {"on_each_member's_sign": {"agree": 4, "disagree": 0}, "on_each_pair's_order": {"agree": 6, "disagree": 0}, "mean_difference": 0.227, "mean_absolute_difference_as_percent_of_the_mean_size": 16.6, "mean_absolute_difference_in_changes_between_members_as_percent_of_their_mean_size": 8.5}, "optB88-vdW against r²SCAN+rVV10": {"on_each_member's_sign": {"agree": 4, "disagree": 0}, "on_each_pair's_order": {"agree": 6, "disagree": 0}, "mean_difference": 0.0, "mean_absolute_difference_as_percent_of_the_mean_size": 14.6, "mean_absolute_difference_in_changes_between_members_as_percent_of_their_mean_size": 15.1}}}]}